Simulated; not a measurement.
{"property": "segregation of a dopant, solute or vacancy to a planar fault", "host": "SiC", "host_structure": "4H", "fault": "stacking fault (4,1) on (0 0 0 1)", "guest": "P on a site of Si, at a charge of +1", "series": ["Guests on sites of Si at the stacking fault (4,1) on (0 0 0 1) in 4H-SiC"], "definition": "A segregation energy is that of the cell with the guest at a site, less that with it at the reference, 9.8 Å from the fault's middle. A negative one means that the fault binds the guest. The fault's numbers are Zhdanov's, counted towards the Si face. The cell has a uniform background of opposite charge, and no free carriers. The record is for this charge alone, which needn't be the stable one. The fault is polar: in r²SCAN an electron's potential energy steps by −0.068 eV across it, as the height rises towards the cation face. So a positive guest lies 0.068 eV higher anywhere above the fault, until free carriers screen the step. Its energies are shifted to count from the crystal on the other side, with the repeated cell's own field taken out. Every method takes r²SCAN's step, so they agree more than they otherwise would. The perfect crystal has two unlike sites, and the reference is the lower, which is cubic. Far from the fault the hexagonal one lies 0.046 eV higher in r²SCAN, and that much of such a site's energy isn't the fault's doing.", "method": "r²SCAN in VASP 6.6.1, with plane waves and PAW, in a fixed periodic cell of 216 sites, in which the faults lie 23 Å apart and the guest 10.7 Å from its images. The learned potential PET-MAD, which knows no charge, relaxed 24 starts, with the guest or its neighbours pushed off each site. r²SCAN relaxed every atom, from each ideal site, shaken and without symmetry. It took the PAW files C, Si and P, and our own optimiser moved the atoms. Any Bader charges are critic2's, on VASP's grid, and any moments are within the PAW spheres. The plane waves had a cutoff of 500 eV, with Gaussian smearing of 0.01 eV, and energies are taken to zero width. The k-mesh was 2×2×1, shifted off Γ. Each final structure was run with and without spin, unless it had closed shells and a gap of over 0.4 eV, and the lower state kept. HSE06 and PBEsol repeated the main sites as single points on r²SCAN's structures, at 500 and 500 eV. The structures were scaled by 1.001 for PBEsol, which brings the pure host to that functional's own volume. HSE06 began from r²SCAN's spin, at the one k-point (¼, ¼, ¼) and with a coarser grid for the orbitals, and its energies add r²SCAN's change from those to its own mesh and grid. There is no spin–orbit coupling, and no vibration or temperature. Neighbours are listed out to 2.30 Å, or to 1.22 times the nearest one's distance if that is more. The clean fault's and the perfect crystal's values are from smaller cells, with their own meshes and cutoffs. VASP's warning BRMIX is harmless where it comes from starting a charged cell with neutral atoms' densities.", "known_errors": "No segregation energy has been checked against a measurement. Wider or longer cells moved ten guests' energies by 0.003 eV (3%) on average, and at most by 0.019. A search with about three times the starts, and harder shakes, changed one of 32 cases drawn at random by over 0.01 eV: an interstitial H, by 0.08. None of those guests had a lone pair. Any checks and tests that are quoted were made in another program, our DFT code, on like cells. On 33 cases in semiconductors, the two programs' segregation energies differed on average by 0.005 eV (2%) in r²SCAN and 0.004 (2%) in HSE06, and at most by 0.04 of 1.5 eV.", "segregation_energy_on_the_site_nearest_the_fault's_middle_eV": {"r2SCAN": 0.101, "HSE06": 0.103, "PBEsol": 0.098}, "agreement": "The methods agree on the sign. They span 0.005, or 5% of their mean size.", "lowest_site_near_the_fault": {"height_ang": -4.72, "segregation_energy_eV": {"r2SCAN": -0.003, "HSE06": -0.004, "PBEsol": -0.003}}, "sites": [{"height_ang": 0.31, "segregation_energy_eV": {"r2SCAN": 0.101, "HSE06": 0.103, "PBEsol": 0.098}, "r2SCAN": {"without_the_guest": {"stacking": "cubic", "neighbours_ang": "3 C at 1.883, 1 C at 1.888"}, "neighbours_ang": "4 C at 1.819", "move_off_the_site_ang": 0.0, "bader_charge_e": 2.1, "gap_on_a_mesh_that_misses_the_band_edges_eV": 2.24}}, {"height_ang": -2.21, "segregation_energy_eV": {"r2SCAN": 0.036, "HSE06": 0.035, "PBEsol": 0.035}, "r2SCAN": {"without_the_guest": {"stacking": "cubic", "neighbours_ang": "3 C at 1.883, 1 C at 1.888"}, "neighbours_ang": "4 C at 1.819", "move_off_the_site_ang": 0.0, "bader_charge_e": 2.1, "gap_on_a_mesh_that_misses_the_band_edges_eV": 2.26}}, {"height_ang": 2.82, "segregation_energy_eV": {"r2SCAN": 0.177}, "r2SCAN": {"without_the_guest": {"stacking": "hexagonal", "neighbours_ang": "3 C at 1.885, 1 C at 1.893"}, "neighbours_ang": "3 C at 1.819, 1 C at 1.829", "move_off_the_site_ang": 0.0, "bader_charge_e": 2.0, "gap_on_a_mesh_that_misses_the_band_edges_eV": 2.31}}, {"height_ang": -4.72, "segregation_energy_eV": {"r2SCAN": -0.003, "HSE06": -0.004, "PBEsol": -0.003}, "r2SCAN": {"without_the_guest": {"stacking": "cubic", "neighbours_ang": "3 C at 1.882, 1 C at 1.888"}, "neighbours_ang": "4 C at 1.818", "move_off_the_site_ang": 0.0, "bader_charge_e": 2.1, "gap_on_a_mesh_that_misses_the_band_edges_eV": 2.37}}, {"height_ang": -9.76, "role": "the reference", "stands_at_eV": 0.0, "r2SCAN": {"without_the_guest": {"stacking": "cubic", "neighbours_ang": "3 C at 1.882, 1 C at 1.887"}, "neighbours_ang": "4 C at 1.817", "move_off_the_site_ang": 0.0, "bader_charge_e": 2.1, "gap_on_a_mesh_that_misses_the_band_edges_eV": 2.6}}, {"height_ang": 10.38, "segregation_energy_eV": {"r2SCAN": 0.114}, "r2SCAN": {"without_the_guest": {"stacking": "hexagonal", "neighbours_ang": "3 C at 1.885, 1 C at 1.893"}, "neighbours_ang": "3 C at 1.820, 1 C at 1.830", "move_off_the_site_ang": 0.0, "bader_charge_e": 2.0, "gap_on_a_mesh_that_misses_the_band_edges_eV": 2.6}}], "clean_fault_r2SCAN": {"energy_mJ_per_m2": 15.2, "expansion_along_the_normal_ang": -0.001, "volume_for_each_site_ang3": 10.31}, "perfect_crystal_r2SCAN": {"space_group": "P6_3mc (186)", "unstrained_cell_to_which_the_indices_refer": {"a_ang": 3.076, "b_ang": 3.076, "c_ang": 10.071, "alpha": 90.0, "beta": 90.0, "gamma": 120.0}, "bulk_modulus_at_fixed_shape_and_sites_GPa": 228, "unstrained_gap_on_its_own_denser_mesh_eV": 2.61}, "structures_r2SCAN": {"about": "The atoms are those nearest the guest, in Å from it, with z along the fault's normal.", "cell_ang": [[9.228, -5.328, 0.0], [0.0, 10.655, 0.0], [0.0, 0.0, 22.658]], "at_a_height_of_0.31_ang": ["P 0.000 0.000 0.000", "C -1.485 -0.857 -0.605", "C 0.000 1.714 -0.605", "C 1.485 -0.857 -0.605", "C 0.000 0.000 1.821", "Si 1.554 2.660 0.009", "Si 3.081 0.016 0.009", "Si -1.527 -2.676 0.009", "Si 1.526 -2.676 0.009", "Si -3.081 0.016 0.009", "Si -1.554 2.660 0.009", "Si -1.527 -0.882 -2.533", "Si 1.552 0.896 2.514", "Si 0.000 1.764 -2.533", "Si 1.528 -0.882 -2.533", "Si 0.000 -1.793 2.514", "Si -1.553 0.896 2.514"], "at_the_reference": ["P 0.000 0.000 0.000", "C -1.483 0.856 -0.606", "C 0.000 -1.713 -0.606", "C 1.483 0.856 -0.606", "C 0.000 0.000 1.819", "Si 1.527 2.676 0.008", "Si 3.081 -0.016 0.008", "Si -1.554 -2.660 0.008", "Si 1.554 -2.660 0.008", "Si -3.081 -0.016 0.008", "Si -1.526 2.676 0.008", "Si -1.552 -0.896 2.512", "Si 0.000 1.793 2.512", "Si 1.553 -0.896 2.513", "Si -1.530 0.883 -2.538", "Si 0.000 -1.766 -2.538", "Si 1.530 0.883 -2.538", "C 0.000 0.000 -3.160"]}, "run_times": ["r²SCAN relaxation of the perfect crystal, in VASP (8 atoms): 614 s on 16 vCPUs (AMD EPYC).", "r²SCAN relaxation of a fault, with single points of it and of the perfect crystal, in VASP, 2 runs (18 to 42 atoms): 239 to 619 s each on 32 vCPUs (AMD EPYC, Intel Xeon).", "a search of a guest's sites and forms on the learned potential PET-MAD (216 atoms): 135 s on 16 vCPUs (AMD EPYC).", "r²SCAN runs of the wide cell without a guest, in VASP, 2 runs (216 atoms): 347 to 3,154 s each on 32 vCPUs (AMD EPYC).", "r²SCAN relaxation and single point of a guest at one site, in VASP, 6 runs (216 atoms): 1,779 to 3,518 s each on 32 vCPUs (AMD EPYC, Intel Xeon).", "HSE06 single points on r²SCAN's structures, in VASP, 4 runs (216 atoms): 1,120 to 1,514 s each on 32 vCPUs (AMD EPYC).", "PBEsol search for the perfect crystal's volume, in VASP (8 atoms): 41 s on 16 vCPUs (AMD EPYC).", "PBEsol single points on r²SCAN's structures, in VASP, 4 runs (216 atoms): 193 to 420 s each on 32 vCPUs (AMD EPYC)."]}